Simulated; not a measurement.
{"formula": "Rh6In2C", "space_group": "Fm-3m", "property": "plasma frequency and Fermi velocity", "method": {"name": "r²SCAN", "program": "The DFT code and BoltzTraP2 26.3.1", "known_error": "In our tests on 28 metals, its plasma frequencies missed the measured ones by 13% in the median and were mostly too high, most of all in the magnets Fe and FeSn, at 1.7 and 2.6 times the measured."}, "notes": ["BoltzTraP2 interpolated the bands from 145 irreducible k-points. The sums over the Fermi surface are at 300 K, without spin–orbit coupling. The plasma frequency is Drude's, unscreened. All electrons are taken to have one mean free path λ, which isn't calculated. Correlations that make electrons heavier are left out."], "values": {"plasma_frequency_eV": 4.38, "rms_fermi_velocity_1e5_m_per_s": 3.89, "resistivity_times_mean_free_path_1e-16_ohm_m2": 10.6}, "structure": {"cell": {"a": 7.987}, "sites": [["Rh", "24e", 0.2543, 0, 0], ["In", "8c", 0.25, 0.25, 0.25], ["C", "4a", 0, 0, 0]], "relaxed_in": "r²SCAN", "starting_structure": "a guess, made by putting other elements into another crystal's structure, and relaxing or resizing it with learned potentials"}, "ground_state": {"method": "r²SCAN", "program": "dft", "energy_above_hull_meV_per_atom": 0, "magnetic_order": "none"}, "notes_on_the_results": {"notes": ["On their own k-mesh, these sums have 0.69 states per eV and atom at the Fermi level."]}, "run_times": {"this_property": ["r²SCAN single point with band energies, 3 runs (9 atoms, 7×7×7 k-mesh): from 8 s (bands at 29 k-points) to 27 s (bands at 145 k-points) on 4 vCPUs (AMD EPYC), summing to 48 s.", "r²SCAN single point with band energies, 2 runs (9 atoms, 7×7×7 k-mesh, bands at 320 k-points): 11 to 15 s each on 16 vCPUs (AMD EPYC).", "BoltzTraP2, band interpolation and Boltzmann transport, 3 runs (9 atoms, 8 bands): from 5 s (29 irreducible k-points) to 5 s (145 irreducible k-points) on 4 vCPUs (Intel Xeon), summing to 15 s.", "Together these used 11 vCPU-minutes."]}}